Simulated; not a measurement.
{"series": "Thermal ALD from Ru(acac)2(CO)2 and HCOOH", "what_changes": "the film or its face", "about": "These values are gathered from the members' own records, and the series may have further members that aren't given here. A pair of members is compared in the methods that have both. The methods disagree on it if two put it in opposite orders, each by more than any stated margin, and it's otherwise too close to tell if one is within that margin. Signs are counted likewise. A percentage is null where the mean size is within the margin. Agreement between methods doesn't show that they're right.", "quantities": [{"quantity": "the lowest temperature at which the film grows, limited or not, in K", "methods_and_checks": ["Our own mean-field simulations of thermal ALD on one face of the film, every 25 °C from 50 to 650 °C, with rate constants from plane-wave DFT: rev-vdW-DF2's structures and vibrations, and each functional's single points. Doses are 10 Pa of the precursor for 2 s and 100 Pa of each co-reactant for 10 s. optB88-vdW is close kin to rev-vdW-DF2, and RPBE has no dispersion, which can give a molecule a false barrier to landing. The model has only the film's own surface and buries free carbon only where a quantity says so, so it can miss the decomposition that ends a real window. It assumes that by-products never return, so that an uphill cycle can run, that a dose of Si or B limits itself, and that just one layer of a compound film can react in a cycle, and mixes freely. It also assumes that H and a co-reactant's own species don't crowd the precursor's, though in DFT's layers they do. Many windows rest on that, so a note gives rev-vdW-DF2's value with shared crowding where it differs. Each cycle has its own list of steps, whose choice can change a carbon-bearing precursor's growth hundreds of times, and decide whether there is any. A full layer can jam, since a step's products need their whole size in it, which can give a false lack of growth. Growth can be very sensitive to those sizes: making one residue 7% smaller cut one cycle's a hundredfold, and giving fragments that differ only in H their own sizes, in place of one, moved some onsets by over 200 K, in several functionals alike. Growth counts as the film's where it's near its composition, the precursor doesn't go on depositing with its residues, and no one foreign solid stays favoured, with over one atom a nm² of its foreign elements on the face, through all the doses (in unlimited growth, the precursor's) of the last cycle, or of most of the last ones where they swing. One usually is after some dose, so a real film may be impure. Growth doesn't count as self-limited where a longer dose of the precursor, or of a co-reactant with Al or Zn, was found to raise the deposit steeply, to several layers. All four functionals put every checked deposition from a halide, a carbonyl or RuO4 too far uphill, by about half of its enthalpy's mean size, so a lack of growth, or etching, may be false even where they agree. This model missed our pass mark against published processes (70% of each outcome right, and temperatures within 50 K, better than guessing their median and 75% in order). So did an earlier version, whose cases guided its changes. It ran at its own doses, on flat faces, and is fitted to no case, but wasn't built blind to any. Growth counted, self-limited or not, at any temperature that the paper tried, unless one foreign solid stayed favoured. The figures are rev-vdW-DF2's. Its new cases are too few for a pass. Of 6 processes that grew the metal, it grew it in 3, but all of those are just old cases with one more dose. In 6 that grew an oxide or a nitride, it grew no metal, but nothing else either. For 7 precursors, its temperatures of decomposition were a mean 219 K from the published ones (42% of the absolute temperature; +162 K with its sign), or 120 K (23%; +40 K) if their carbon can become graphite, against 85 K for guessing their median. Many of the published ones are only upper bounds, and one is disputed. On the old cases, which are no test of the changes, it grew the metal in 19 of the 24 that did (RPBE in 4, and rev-vdW-DF2 in 2 if every adsorbate crowds every other), and wrongly in 3 of the 11 that didn't. It was off by 78 K (16%; +58 K) in 18 lowest reported temperatures of growth, against 47 K for guessing, and by 267 K (50%; +255 K) in 8 of decomposition, or 126 K (24%; +37 K) with graphite, against 86 K. Temperatures outside 50 to 650 °C count as those ends, and without graphite 9 of the 15 precursors didn't decompose below 650 °C. Most of the processes that grew the metal burn the ligands of Ru, Rh or Ir, and none confirms the model's growth from a chloride, or of a silicide or an aluminide. The model also missed our pass mark on published processes for Co, Cu, Ni, Pt, W and four nitrides, with no silicide or aluminide among them. They were listed beforehand, but the model was then changed after runs on closely related cycles, and a few weren't calculated. In rev-vdW-DF2 it grew the metal in 13 of 15 that did (7 if every adsorbate crowds every other, and 4 in RPBE), though two of those were only a Cu precursor's own decomposition. The count stayed at 13 until more of nitrogen's steps were added, which made it 14, but that came after these results had been seen, so the gain is no test. It grew the metal in just 2 of 12 more that had been set aside as poorer tests. It grew a conducting nitride in 2 of 10 that did, and only from 450 °C. Of 28 that gave an oxide, another nitride or nothing, it wrongly grew the conductor in 11 (4 with that crowding), and nothing in 14. With O₂ or O₃ as the only co-reactant, all 12 processes of Co, Cu, Ni and W really gave oxides, but it gave the metal in 7. It was off by a mean 122 K (23% of the absolute temperature; +89 K with its sign) in 11 lowest reported temperatures of growth, most of all on the nitrides, against 79 K for guessing their median. In 11 temperatures of decomposition, many only bounds and none on Cu or Ni, it was off by 264 K (51%; +264 K), or 135 K (26%; +84 K) with graphite, against 66 K. Those figures count as 650 °C the 2 that didn't grow below that, and the 7 that didn't decompose (1 with graphite)."], "members": [{"member": "Ru(0001)", "note": "None up to 923 K in RPBE. With shared crowding, none. The cycles already deposit from 523 K in rev-vdW-DF2 (solid C), 548 K in r²SCAN+rVV10 (solid C) and 523 K in optB88-vdW (solid C), and only the favouring of that solid keeps this from counting. How much of it would form wasn't calculated. At 400 °C rev-vdW-DF2 favours solid C after Ru(acac)2(CO)2, by 0.89 eV an atom. The model keeps such atoms on top, for another dose to remove, so a real film may be less pure, or that solid. The precursor's carbon has no sink in the model's main runs, so any that stays shuts the face, and limits the growth by assumption. A lack of deposition by the precursor alone, or a window's upper end, is therefore no sign that it's stable. In the other limit, if its carbon can also become graphite with no barrier, which may be too easy, the precursor alone first goes on depositing at 175 °C in rev-vdW-DF2. Only bare C atoms and chains become graphite, so any other fragments can jam the face, and delay that by over 100 K.", "rev-vdW-DF2": 648.0, "r²SCAN+rVV10": 673.0, "optB88-vdW": 623.0}, {"member": "Ru(10-11)", "note": "None up to 923 K in RPBE. With shared crowding, none. The cycles already deposit from 548 K in rev-vdW-DF2 (solid C), 573 K in r²SCAN+rVV10 (solid C) and 548 K in optB88-vdW (solid C), and only the favouring of that solid keeps this from counting. How much of it would form wasn't calculated. At 375 °C rev-vdW-DF2 favours solid C after Ru(acac)2(CO)2, by 0.64 eV an atom. The model keeps such atoms on top, for another dose to remove, so a real film may be less pure, or that solid. As the precursor lands, a ligand already lets go of much of its hold on the metal, so its binding includes that, and its first barriers aren't those of the whole molecule. Whether a search finds such a form is partly chance, and can make similar precursors' binding differ by over 2 eV. The precursor's carbon has no sink in the model's main runs, so any that stays shuts the face, and limits the growth by assumption. A lack of deposition by the precursor alone, or a window's upper end, is therefore no sign that it's stable. In the other limit, if its carbon can also become graphite with no barrier, which may be too easy, the precursor alone first goes on depositing at 150 °C in rev-vdW-DF2. Only bare C atoms and chains become graphite, so any other fragments can jam the face, and delay that by over 100 K.", "rev-vdW-DF2": 598.0, "r²SCAN+rVV10": 648.0, "optB88-vdW": 598.0}, {"member": "Ru(10-15)", "note": "With shared crowding, 548 K. At 325 °C rev-vdW-DF2 favours solid C after Ru(acac)2(CO)2, by 0.53 eV an atom. The model keeps such atoms on top, for another dose to remove, so a real film may be less pure, or that solid. In the model all sites are alike, and each fragment and top has the best place that was found, so on this face every site can act as the step's edge, and the terraces have no paths of their own. The precursor's carbon has no sink in the model's main runs, so any that stays shuts the face, and limits the growth by assumption. A lack of deposition by the precursor alone, or a window's upper end, is therefore no sign that it's stable. In the other limit, if its carbon can also become graphite with no barrier, which may be too easy, the precursor alone first goes on depositing at 250 °C in rev-vdW-DF2. Only bare C atoms and chains become graphite, so any other fragments can jam the face, and delay that by over 100 K.", "rev-vdW-DF2": 498.0, "r²SCAN+rVV10": 498.0, "optB88-vdW": 498.0, "RPBE": 448.0}], "agreement": {"margin": 25.0, "all methods but RPBE": {"on_each_member's_sign": {"agree": 3, "disagree": 0}, "on_each_pair's_order": {"agree": 2, "disagree": 0, "too_close_to_tell": 1}}, "all methods": {"on_each_member's_sign": {"agree": 3, "disagree": 0}, "on_each_pair's_order": {"agree": 2, "disagree": 0, "too_close_to_tell": 1}}, "r²SCAN+rVV10 against rev-vdW-DF2": {"on_each_member's_sign": {"agree": 3, "disagree": 0}, "on_each_pair's_order": {"agree": 2, "disagree": 0, "too_close_to_tell": 1}, "mean_difference": 25.0, "mean_absolute_difference_as_percent_of_the_mean_size": 4.3, "mean_absolute_difference_in_changes_between_members_as_percent_of_their_mean_size": 33.3}, "optB88-vdW against rev-vdW-DF2": {"on_each_member's_sign": {"agree": 3, "disagree": 0}, "on_each_pair's_order": {"agree": 2, "disagree": 0, "too_close_to_tell": 1}, "mean_difference": -8.33, "mean_absolute_difference_as_percent_of_the_mean_size": 1.4, "mean_absolute_difference_in_changes_between_members_as_percent_of_their_mean_size": 16.7}}}, {"quantity": "the lowest temperature at which one dose of the precursor by itself leaves a C atom a nm² in broken ligands, in K", "methods_and_checks": ["Our own mean-field simulations of thermal ALD on one face of the film, every 25 °C from 50 to 650 °C, with rate constants from plane-wave DFT: rev-vdW-DF2's structures and vibrations, and each functional's single points. Doses are 10 Pa of the precursor for 2 s and 100 Pa of each co-reactant for 10 s. optB88-vdW is close kin to rev-vdW-DF2, and RPBE has no dispersion, which can give a molecule a false barrier to landing. The model has only the film's own surface and buries free carbon only where a quantity says so, so it can miss the decomposition that ends a real window. It assumes that by-products never return, so that an uphill cycle can run, that a dose of Si or B limits itself, and that just one layer of a compound film can react in a cycle, and mixes freely. It also assumes that H and a co-reactant's own species don't crowd the precursor's, though in DFT's layers they do. Many windows rest on that, so a note gives rev-vdW-DF2's value with shared crowding where it differs. Each cycle has its own list of steps, whose choice can change a carbon-bearing precursor's growth hundreds of times, and decide whether there is any. A full layer can jam, since a step's products need their whole size in it, which can give a false lack of growth. Growth can be very sensitive to those sizes: making one residue 7% smaller cut one cycle's a hundredfold, and giving fragments that differ only in H their own sizes, in place of one, moved some onsets by over 200 K, in several functionals alike. Growth counts as the film's where it's near its composition, the precursor doesn't go on depositing with its residues, and no one foreign solid stays favoured, with over one atom a nm² of its foreign elements on the face, through all the doses (in unlimited growth, the precursor's) of the last cycle, or of most of the last ones where they swing. One usually is after some dose, so a real film may be impure. Growth doesn't count as self-limited where a longer dose of the precursor, or of a co-reactant with Al or Zn, was found to raise the deposit steeply, to several layers. All four functionals put every checked deposition from a halide, a carbonyl or RuO4 too far uphill, by about half of its enthalpy's mean size, so a lack of growth, or etching, may be false even where they agree. This model missed our pass mark against published processes (70% of each outcome right, and temperatures within 50 K, better than guessing their median and 75% in order). So did an earlier version, whose cases guided its changes. It ran at its own doses, on flat faces, and is fitted to no case, but wasn't built blind to any. Growth counted, self-limited or not, at any temperature that the paper tried, unless one foreign solid stayed favoured. The figures are rev-vdW-DF2's. Its new cases are too few for a pass. Of 6 processes that grew the metal, it grew it in 3, but all of those are just old cases with one more dose. In 6 that grew an oxide or a nitride, it grew no metal, but nothing else either. For 7 precursors, its temperatures of decomposition were a mean 219 K from the published ones (42% of the absolute temperature; +162 K with its sign), or 120 K (23%; +40 K) if their carbon can become graphite, against 85 K for guessing their median. Many of the published ones are only upper bounds, and one is disputed. On the old cases, which are no test of the changes, it grew the metal in 19 of the 24 that did (RPBE in 4, and rev-vdW-DF2 in 2 if every adsorbate crowds every other), and wrongly in 3 of the 11 that didn't. It was off by 78 K (16%; +58 K) in 18 lowest reported temperatures of growth, against 47 K for guessing, and by 267 K (50%; +255 K) in 8 of decomposition, or 126 K (24%; +37 K) with graphite, against 86 K. Temperatures outside 50 to 650 °C count as those ends, and without graphite 9 of the 15 precursors didn't decompose below 650 °C. Most of the processes that grew the metal burn the ligands of Ru, Rh or Ir, and none confirms the model's growth from a chloride, or of a silicide or an aluminide. The model also missed our pass mark on published processes for Co, Cu, Ni, Pt, W and four nitrides, with no silicide or aluminide among them. They were listed beforehand, but the model was then changed after runs on closely related cycles, and a few weren't calculated. In rev-vdW-DF2 it grew the metal in 13 of 15 that did (7 if every adsorbate crowds every other, and 4 in RPBE), though two of those were only a Cu precursor's own decomposition. The count stayed at 13 until more of nitrogen's steps were added, which made it 14, but that came after these results had been seen, so the gain is no test. It grew the metal in just 2 of 12 more that had been set aside as poorer tests. It grew a conducting nitride in 2 of 10 that did, and only from 450 °C. Of 28 that gave an oxide, another nitride or nothing, it wrongly grew the conductor in 11 (4 with that crowding), and nothing in 14. With O₂ or O₃ as the only co-reactant, all 12 processes of Co, Cu, Ni and W really gave oxides, but it gave the metal in 7. It was off by a mean 122 K (23% of the absolute temperature; +89 K with its sign) in 11 lowest reported temperatures of growth, most of all on the nitrides, against 79 K for guessing their median. In 11 temperatures of decomposition, many only bounds and none on Cu or Ni, it was off by 264 K (51%; +264 K), or 135 K (26%; +84 K) with graphite, against 66 K. Those figures count as 650 °C the 2 that didn't grow below that, and the 7 that didn't decompose (1 with graphite)."], "members": [{"member": "Ru(0001)", "note": "None up to 923 K in RPBE. Perhaps lower in rev-vdW-DF2, r²SCAN+rVV10 and optB88-vdW. The precursor's carbon has no sink in the model's main runs, so any that stays shuts the face, and limits the growth by assumption. A lack of deposition by the precursor alone, or a window's upper end, is therefore no sign that it's stable. In the other limit, if its carbon can also become graphite with no barrier, which may be too easy, the precursor alone first goes on depositing at 175 °C in rev-vdW-DF2. Only bare C atoms and chains become graphite, so any other fragments can jam the face, and delay that by over 100 K.", "rev-vdW-DF2": 323.0, "r²SCAN+rVV10": 323.0, "optB88-vdW": 323.0}, {"member": "Ru(10-11)", "note": "Perhaps lower in rev-vdW-DF2, r²SCAN+rVV10, optB88-vdW and RPBE. As the precursor lands, a ligand already lets go of much of its hold on the metal, so its binding includes that, and its first barriers aren't those of the whole molecule. Whether a search finds such a form is partly chance, and can make similar precursors' binding differ by over 2 eV. The precursor's carbon has no sink in the model's main runs, so any that stays shuts the face, and limits the growth by assumption. A lack of deposition by the precursor alone, or a window's upper end, is therefore no sign that it's stable. In the other limit, if its carbon can also become graphite with no barrier, which may be too easy, the precursor alone first goes on depositing at 150 °C in rev-vdW-DF2. Only bare C atoms and chains become graphite, so any other fragments can jam the face, and delay that by over 100 K.", "rev-vdW-DF2": 323.0, "r²SCAN+rVV10": 323.0, "optB88-vdW": 323.0, "RPBE": 323.0}, {"member": "Ru(10-15)", "note": "Perhaps lower in rev-vdW-DF2, r²SCAN+rVV10, optB88-vdW and RPBE. In the model all sites are alike, and each fragment and top has the best place that was found, so on this face every site can act as the step's edge, and the terraces have no paths of their own. The precursor's carbon has no sink in the model's main runs, so any that stays shuts the face, and limits the growth by assumption. A lack of deposition by the precursor alone, or a window's upper end, is therefore no sign that it's stable. In the other limit, if its carbon can also become graphite with no barrier, which may be too easy, the precursor alone first goes on depositing at 250 °C in rev-vdW-DF2. Only bare C atoms and chains become graphite, so any other fragments can jam the face, and delay that by over 100 K.", "rev-vdW-DF2": 323.0, "r²SCAN+rVV10": 323.0, "optB88-vdW": 323.0, "RPBE": 323.0}], "agreement": {"margin": 25.0, "all methods but RPBE": {"on_each_member's_sign": {"agree": 3, "disagree": 0}, "on_each_pair's_order": {"agree": 0, "disagree": 0, "too_close_to_tell": 3}}, "all methods": {"on_each_member's_sign": {"agree": 3, "disagree": 0}, "on_each_pair's_order": {"agree": 0, "disagree": 0, "too_close_to_tell": 3}}, "r²SCAN+rVV10 against rev-vdW-DF2": {"on_each_member's_sign": {"agree": 3, "disagree": 0}, "on_each_pair's_order": {"agree": 0, "disagree": 0, "too_close_to_tell": 3}, "mean_difference": 0.0, "mean_absolute_difference_as_percent_of_the_mean_size": 0.0, "mean_absolute_difference_in_changes_between_members_as_percent_of_their_mean_size": null}, "optB88-vdW against rev-vdW-DF2": {"on_each_member's_sign": {"agree": 3, "disagree": 0}, "on_each_pair's_order": {"agree": 0, "disagree": 0, "too_close_to_tell": 3}, "mean_difference": 0.0, "mean_absolute_difference_as_percent_of_the_mean_size": 0.0, "mean_absolute_difference_in_changes_between_members_as_percent_of_their_mean_size": null}, "RPBE against rev-vdW-DF2": {"on_each_member's_sign": {"agree": 2, "disagree": 0}, "on_each_pair's_order": {"agree": 0, "disagree": 0, "too_close_to_tell": 1}, "mean_difference": 0.0, "mean_absolute_difference_as_percent_of_the_mean_size": 0.0, "mean_absolute_difference_in_changes_between_members_as_percent_of_their_mean_size": null}}}, {"quantity": "the lowest temperature at which the precursor by itself goes on depositing if its carbon can also become graphite with no barrier, in K", "methods_and_checks": ["Our own mean-field simulations of thermal ALD on one face of the film, every 25 °C from 50 to 650 °C, with rate constants from plane-wave DFT: rev-vdW-DF2's structures and vibrations, and each functional's single points. Doses are 10 Pa of the precursor for 2 s and 100 Pa of each co-reactant for 10 s. optB88-vdW is close kin to rev-vdW-DF2, and RPBE has no dispersion, which can give a molecule a false barrier to landing. The model has only the film's own surface and buries free carbon only where a quantity says so, so it can miss the decomposition that ends a real window. It assumes that by-products never return, so that an uphill cycle can run, that a dose of Si or B limits itself, and that just one layer of a compound film can react in a cycle, and mixes freely. It also assumes that H and a co-reactant's own species don't crowd the precursor's, though in DFT's layers they do. Many windows rest on that, so a note gives rev-vdW-DF2's value with shared crowding where it differs. Each cycle has its own list of steps, whose choice can change a carbon-bearing precursor's growth hundreds of times, and decide whether there is any. A full layer can jam, since a step's products need their whole size in it, which can give a false lack of growth. Growth can be very sensitive to those sizes: making one residue 7% smaller cut one cycle's a hundredfold, and giving fragments that differ only in H their own sizes, in place of one, moved some onsets by over 200 K, in several functionals alike. Growth counts as the film's where it's near its composition, the precursor doesn't go on depositing with its residues, and no one foreign solid stays favoured, with over one atom a nm² of its foreign elements on the face, through all the doses (in unlimited growth, the precursor's) of the last cycle, or of most of the last ones where they swing. One usually is after some dose, so a real film may be impure. Growth doesn't count as self-limited where a longer dose of the precursor, or of a co-reactant with Al or Zn, was found to raise the deposit steeply, to several layers. All four functionals put every checked deposition from a halide, a carbonyl or RuO4 too far uphill, by about half of its enthalpy's mean size, so a lack of growth, or etching, may be false even where they agree. This model missed our pass mark against published processes (70% of each outcome right, and temperatures within 50 K, better than guessing their median and 75% in order). So did an earlier version, whose cases guided its changes. It ran at its own doses, on flat faces, and is fitted to no case, but wasn't built blind to any. Growth counted, self-limited or not, at any temperature that the paper tried, unless one foreign solid stayed favoured. The figures are rev-vdW-DF2's. Its new cases are too few for a pass. Of 6 processes that grew the metal, it grew it in 3, but all of those are just old cases with one more dose. In 6 that grew an oxide or a nitride, it grew no metal, but nothing else either. For 7 precursors, its temperatures of decomposition were a mean 219 K from the published ones (42% of the absolute temperature; +162 K with its sign), or 120 K (23%; +40 K) if their carbon can become graphite, against 85 K for guessing their median. Many of the published ones are only upper bounds, and one is disputed. On the old cases, which are no test of the changes, it grew the metal in 19 of the 24 that did (RPBE in 4, and rev-vdW-DF2 in 2 if every adsorbate crowds every other), and wrongly in 3 of the 11 that didn't. It was off by 78 K (16%; +58 K) in 18 lowest reported temperatures of growth, against 47 K for guessing, and by 267 K (50%; +255 K) in 8 of decomposition, or 126 K (24%; +37 K) with graphite, against 86 K. Temperatures outside 50 to 650 °C count as those ends, and without graphite 9 of the 15 precursors didn't decompose below 650 °C. Most of the processes that grew the metal burn the ligands of Ru, Rh or Ir, and none confirms the model's growth from a chloride, or of a silicide or an aluminide. The model also missed our pass mark on published processes for Co, Cu, Ni, Pt, W and four nitrides, with no silicide or aluminide among them. They were listed beforehand, but the model was then changed after runs on closely related cycles, and a few weren't calculated. In rev-vdW-DF2 it grew the metal in 13 of 15 that did (7 if every adsorbate crowds every other, and 4 in RPBE), though two of those were only a Cu precursor's own decomposition. The count stayed at 13 until more of nitrogen's steps were added, which made it 14, but that came after these results had been seen, so the gain is no test. It grew the metal in just 2 of 12 more that had been set aside as poorer tests. It grew a conducting nitride in 2 of 10 that did, and only from 450 °C. Of 28 that gave an oxide, another nitride or nothing, it wrongly grew the conductor in 11 (4 with that crowding), and nothing in 14. With O₂ or O₃ as the only co-reactant, all 12 processes of Co, Cu, Ni and W really gave oxides, but it gave the metal in 7. It was off by a mean 122 K (23% of the absolute temperature; +89 K with its sign) in 11 lowest reported temperatures of growth, most of all on the nitrides, against 79 K for guessing their median. In 11 temperatures of decomposition, many only bounds and none on Cu or Ni, it was off by 264 K (51%; +264 K), or 135 K (26%; +84 K) with graphite, against 66 K. Those figures count as 650 °C the 2 that didn't grow below that, and the 7 that didn't decompose (1 with graphite)."], "members": [{"member": "Ru(0001)", "note": "No temperature can be given in RPBE. The precursor's carbon has no sink in the model's main runs, so any that stays shuts the face, and limits the growth by assumption. A lack of deposition by the precursor alone, or a window's upper end, is therefore no sign that it's stable. In the other limit, if its carbon can also become graphite with no barrier, which may be too easy, the precursor alone first goes on depositing at 175 °C in rev-vdW-DF2. Only bare C atoms and chains become graphite, so any other fragments can jam the face, and delay that by over 100 K.", "rev-vdW-DF2": 448.0, "r²SCAN+rVV10": 473.0, "optB88-vdW": 423.0}, {"member": "Ru(10-11)", "note": "No temperature can be given in RPBE. With shared crowding, 398 K. As the precursor lands, a ligand already lets go of much of its hold on the metal, so its binding includes that, and its first barriers aren't those of the whole molecule. Whether a search finds such a form is partly chance, and can make similar precursors' binding differ by over 2 eV. The precursor's carbon has no sink in the model's main runs, so any that stays shuts the face, and limits the growth by assumption. A lack of deposition by the precursor alone, or a window's upper end, is therefore no sign that it's stable. In the other limit, if its carbon can also become graphite with no barrier, which may be too easy, the precursor alone first goes on depositing at 150 °C in rev-vdW-DF2. Only bare C atoms and chains become graphite, so any other fragments can jam the face, and delay that by over 100 K.", "rev-vdW-DF2": 423.0, "r²SCAN+rVV10": 448.0, "optB88-vdW": 423.0}, {"member": "Ru(10-15)", "note": "No temperature can be given in RPBE. With shared crowding, 548 K. In the model all sites are alike, and each fragment and top has the best place that was found, so on this face every site can act as the step's edge, and the terraces have no paths of their own. The precursor's carbon has no sink in the model's main runs, so any that stays shuts the face, and limits the growth by assumption. A lack of deposition by the precursor alone, or a window's upper end, is therefore no sign that it's stable. In the other limit, if its carbon can also become graphite with no barrier, which may be too easy, the precursor alone first goes on depositing at 250 °C in rev-vdW-DF2. Only bare C atoms and chains become graphite, so any other fragments can jam the face, and delay that by over 100 K.", "rev-vdW-DF2": 523.0, "r²SCAN+rVV10": 548.0, "optB88-vdW": 523.0}], "agreement": {"margin": 25.0, "all methods": {"on_each_member's_sign": {"agree": 3, "disagree": 0}, "on_each_pair's_order": {"agree": 2, "disagree": 0, "too_close_to_tell": 1}}, "r²SCAN+rVV10 against rev-vdW-DF2": {"on_each_member's_sign": {"agree": 3, "disagree": 0}, "on_each_pair's_order": {"agree": 2, "disagree": 0, "too_close_to_tell": 1}, "mean_difference": 25.0, "mean_absolute_difference_as_percent_of_the_mean_size": 5.4, "mean_absolute_difference_in_changes_between_members_as_percent_of_their_mean_size": 0.0}, "optB88-vdW against rev-vdW-DF2": {"on_each_member's_sign": {"agree": 3, "disagree": 0}, "on_each_pair's_order": {"agree": 2, "disagree": 0, "too_close_to_tell": 1}, "mean_difference": -8.33, "mean_absolute_difference_as_percent_of_the_mean_size": 1.8, "mean_absolute_difference_in_changes_between_members_as_percent_of_their_mean_size": 25.0}}}, {"quantity": "the width of the film's window of self-limited growth up to 400 °C, in K (25 for each temperature in it)", "methods_and_checks": ["Our own mean-field simulations of thermal ALD on one face of the film, every 25 °C from 50 to 650 °C, with rate constants from plane-wave DFT: rev-vdW-DF2's structures and vibrations, and each functional's single points. Doses are 10 Pa of the precursor for 2 s and 100 Pa of each co-reactant for 10 s. optB88-vdW is close kin to rev-vdW-DF2, and RPBE has no dispersion, which can give a molecule a false barrier to landing. The model has only the film's own surface and buries free carbon only where a quantity says so, so it can miss the decomposition that ends a real window. It assumes that by-products never return, so that an uphill cycle can run, that a dose of Si or B limits itself, and that just one layer of a compound film can react in a cycle, and mixes freely. It also assumes that H and a co-reactant's own species don't crowd the precursor's, though in DFT's layers they do. Many windows rest on that, so a note gives rev-vdW-DF2's value with shared crowding where it differs. Each cycle has its own list of steps, whose choice can change a carbon-bearing precursor's growth hundreds of times, and decide whether there is any. A full layer can jam, since a step's products need their whole size in it, which can give a false lack of growth. Growth can be very sensitive to those sizes: making one residue 7% smaller cut one cycle's a hundredfold, and giving fragments that differ only in H their own sizes, in place of one, moved some onsets by over 200 K, in several functionals alike. Growth counts as the film's where it's near its composition, the precursor doesn't go on depositing with its residues, and no one foreign solid stays favoured, with over one atom a nm² of its foreign elements on the face, through all the doses (in unlimited growth, the precursor's) of the last cycle, or of most of the last ones where they swing. One usually is after some dose, so a real film may be impure. Growth doesn't count as self-limited where a longer dose of the precursor, or of a co-reactant with Al or Zn, was found to raise the deposit steeply, to several layers. All four functionals put every checked deposition from a halide, a carbonyl or RuO4 too far uphill, by about half of its enthalpy's mean size, so a lack of growth, or etching, may be false even where they agree. This model missed our pass mark against published processes (70% of each outcome right, and temperatures within 50 K, better than guessing their median and 75% in order). So did an earlier version, whose cases guided its changes. It ran at its own doses, on flat faces, and is fitted to no case, but wasn't built blind to any. Growth counted, self-limited or not, at any temperature that the paper tried, unless one foreign solid stayed favoured. The figures are rev-vdW-DF2's. Its new cases are too few for a pass. Of 6 processes that grew the metal, it grew it in 3, but all of those are just old cases with one more dose. In 6 that grew an oxide or a nitride, it grew no metal, but nothing else either. For 7 precursors, its temperatures of decomposition were a mean 219 K from the published ones (42% of the absolute temperature; +162 K with its sign), or 120 K (23%; +40 K) if their carbon can become graphite, against 85 K for guessing their median. Many of the published ones are only upper bounds, and one is disputed. On the old cases, which are no test of the changes, it grew the metal in 19 of the 24 that did (RPBE in 4, and rev-vdW-DF2 in 2 if every adsorbate crowds every other), and wrongly in 3 of the 11 that didn't. It was off by 78 K (16%; +58 K) in 18 lowest reported temperatures of growth, against 47 K for guessing, and by 267 K (50%; +255 K) in 8 of decomposition, or 126 K (24%; +37 K) with graphite, against 86 K. Temperatures outside 50 to 650 °C count as those ends, and without graphite 9 of the 15 precursors didn't decompose below 650 °C. Most of the processes that grew the metal burn the ligands of Ru, Rh or Ir, and none confirms the model's growth from a chloride, or of a silicide or an aluminide. The model also missed our pass mark on published processes for Co, Cu, Ni, Pt, W and four nitrides, with no silicide or aluminide among them. They were listed beforehand, but the model was then changed after runs on closely related cycles, and a few weren't calculated. In rev-vdW-DF2 it grew the metal in 13 of 15 that did (7 if every adsorbate crowds every other, and 4 in RPBE), though two of those were only a Cu precursor's own decomposition. The count stayed at 13 until more of nitrogen's steps were added, which made it 14, but that came after these results had been seen, so the gain is no test. It grew the metal in just 2 of 12 more that had been set aside as poorer tests. It grew a conducting nitride in 2 of 10 that did, and only from 450 °C. Of 28 that gave an oxide, another nitride or nothing, it wrongly grew the conductor in 11 (4 with that crowding), and nothing in 14. With O₂ or O₃ as the only co-reactant, all 12 processes of Co, Cu, Ni and W really gave oxides, but it gave the metal in 7. It was off by a mean 122 K (23% of the absolute temperature; +89 K with its sign) in 11 lowest reported temperatures of growth, most of all on the nitrides, against 79 K for guessing their median. In 11 temperatures of decomposition, many only bounds and none on Cu or Ni, it was off by 264 K (51%; +264 K), or 135 K (26%; +84 K) with graphite, against 66 K. Those figures count as 650 °C the 2 that didn't grow below that, and the 7 that didn't decompose (1 with graphite)."], "members": [{"member": "Ru(0001)", "note": "With shared crowding, 0 K. The precursor's own deposition leaves 0 K of rev-vdW-DF2's window if its carbon can also become graphite with no barrier. At 400 °C rev-vdW-DF2 favours solid C after Ru(acac)2(CO)2, by 0.89 eV an atom. The model keeps such atoms on top, for another dose to remove, so a real film may be less pure, or that solid. The precursor's carbon has no sink in the model's main runs, so any that stays shuts the face, and limits the growth by assumption. A lack of deposition by the precursor alone, or a window's upper end, is therefore no sign that it's stable. In the other limit, if its carbon can also become graphite with no barrier, which may be too easy, the precursor alone first goes on depositing at 175 °C in rev-vdW-DF2. Only bare C atoms and chains become graphite, so any other fragments can jam the face, and delay that by over 100 K.", "rev-vdW-DF2": 50.0, "r²SCAN+rVV10": 25.0, "optB88-vdW": 75.0, "RPBE": 0.0}, {"member": "Ru(10-11)", "note": "With shared crowding, 0 K. The precursor's own deposition leaves 0 K of rev-vdW-DF2's window if its carbon can also become graphite with no barrier. At 375 °C rev-vdW-DF2 favours solid C after Ru(acac)2(CO)2, by 0.64 eV an atom. The model keeps such atoms on top, for another dose to remove, so a real film may be less pure, or that solid. As the precursor lands, a ligand already lets go of much of its hold on the metal, so its binding includes that, and its first barriers aren't those of the whole molecule. Whether a search finds such a form is partly chance, and can make similar precursors' binding differ by over 2 eV. The precursor's carbon has no sink in the model's main runs, so any that stays shuts the face, and limits the growth by assumption. A lack of deposition by the precursor alone, or a window's upper end, is therefore no sign that it's stable. In the other limit, if its carbon can also become graphite with no barrier, which may be too easy, the precursor alone first goes on depositing at 150 °C in rev-vdW-DF2. Only bare C atoms and chains become graphite, so any other fragments can jam the face, and delay that by over 100 K.", "rev-vdW-DF2": 100.0, "r²SCAN+rVV10": 50.0, "optB88-vdW": 100.0, "RPBE": 0.0}, {"member": "Ru(10-15)", "note": "With shared crowding, 50 K. The precursor's own deposition leaves 25 K of rev-vdW-DF2's window if its carbon can also become graphite with no barrier. At 325 °C rev-vdW-DF2 favours solid C after Ru(acac)2(CO)2, by 0.53 eV an atom. The model keeps such atoms on top, for another dose to remove, so a real film may be less pure, or that solid. In the model all sites are alike, and each fragment and top has the best place that was found, so on this face every site can act as the step's edge, and the terraces have no paths of their own. The precursor's carbon has no sink in the model's main runs, so any that stays shuts the face, and limits the growth by assumption. A lack of deposition by the precursor alone, or a window's upper end, is therefore no sign that it's stable. In the other limit, if its carbon can also become graphite with no barrier, which may be too easy, the precursor alone first goes on depositing at 250 °C in rev-vdW-DF2. Only bare C atoms and chains become graphite, so any other fragments can jam the face, and delay that by over 100 K.", "rev-vdW-DF2": 200.0, "r²SCAN+rVV10": 200.0, "optB88-vdW": 200.0, "RPBE": 225.0}], "agreement": {"margin": 25.0, "all methods but RPBE": {"on_each_member's_sign": {"agree": 2, "disagree": 0, "too_close_to_tell": 1}, "on_each_pair's_order": {"agree": 2, "disagree": 0, "too_close_to_tell": 1}}, "all methods": {"on_each_member's_sign": {"agree": 1, "disagree": 0, "too_close_to_tell": 2}, "on_each_pair's_order": {"agree": 2, "disagree": 0, "too_close_to_tell": 1}}, "r²SCAN+rVV10 against rev-vdW-DF2": {"on_each_member's_sign": {"agree": 2, "disagree": 0, "too_close_to_tell": 1}, "on_each_pair's_order": {"agree": 2, "disagree": 0, "too_close_to_tell": 1}, "mean_difference": -25.0, "mean_absolute_difference_as_percent_of_the_mean_size": 21.4, "mean_absolute_difference_in_changes_between_members_as_percent_of_their_mean_size": 33.3}, "optB88-vdW against rev-vdW-DF2": {"on_each_member's_sign": {"agree": 3, "disagree": 0}, "on_each_pair's_order": {"agree": 2, "disagree": 0, "too_close_to_tell": 1}, "mean_difference": 8.33, "mean_absolute_difference_as_percent_of_the_mean_size": 7.1, "mean_absolute_difference_in_changes_between_members_as_percent_of_their_mean_size": 16.7}, "RPBE against rev-vdW-DF2": {"on_each_member's_sign": {"agree": 1, "disagree": 0, "too_close_to_tell": 2}, "on_each_pair's_order": {"agree": 2, "disagree": 0, "too_close_to_tell": 1}, "mean_difference": -41.7, "mean_absolute_difference_as_percent_of_the_mean_size": 50.0, "mean_absolute_difference_in_changes_between_members_as_percent_of_their_mean_size": 83.3}}}]}